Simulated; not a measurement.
{"material": "I4₁/amd HfSiO₄(101) on F-43m InSb(110)", "family": "junctions of semiconductors and insulators", "design": {"substrate": "InSb", "film": "HfSiO4", "fit": 1}, "method": "One abrupt interface between two stoichiometric slabs in vacuum, at 0 K, with the film strained to the substrate. Indices are on the axes of each space group's standard setting. Each crystal was relaxed beforehand in r²SCAN+rVV10 in VASP. The learned potential PET-MAD ranked its faces and endings, and with D3 chose the arrangement, and but for magnetic metals and some other magnets set the film's thinning and inner displacements and each slab's far face, which DFT holds as they are. r²SCAN+rVV10 in our DFT code (PAW, 480 eV, dipole correction) relaxed up to 6 Å on each side of the interface, and the same atoms of each slab alone, for up to three pairs of endings. The values are those of the pair with the highest work of separation less the cost of its two cuts, which is the potential's less what the bare slabs gain in DFT. Band edges are those of the unstrained bulk crystals in HSE06, plus any spin–orbit shift from r²SCAN in VASP, lined up by the atoms' potentials in each slab's middle, and followed to the interface along any field there.", "check_against_measurements": {"summary": "The valence offsets were compared with published measurements on 103 pairs, whatever face was measured, and the conduction offsets on 40, many of them derived from measured gaps. They were 0.91 and 0.93 eV off (root mean square). Half of the valence offsets were within 0.38 eV, but 19 missed by over 1 eV, and the worst by 3.9 eV. Sorted afterwards, those with a face that is said to be made neutral by a partly filled plane, or with a warning of a field, did no better than predicting no change, and those with a gap of over 6 eV were about 1.2 eV off. The work and the dipole are unchecked. About a fifth of the library was added after this comparison: most of its magnets, ordered alloys and semimetals, every crystal of over 24 atoms, and those with Pr, Nd or a noble gas.", "properties": {"valence offset": {"bar": "missed, with a mean error in a change of 0.92 eV, against a bar of 0.35 and 1.76 for predicting no change", "least_change_taken_as_resolved": "0.95 eV"}, "conduction offset": {"bar": "missed, with a mean error in a change of 0.70 eV, against a bar of 0.35 and 1.42 for predicting no change", "least_change_taken_as_resolved": "0.95 eV"}}}, "known_limit": "Our DFT code often warns that a k-mesh, which is shifted off Γ, lacks the crystal's symmetry. For 107 bulk crystals with that warning, the HSE06 gaps were within 0.1 eV of VASP's. Its effect on the slabs is untested.", "warnings": ["Nothing tests how far the two crystals would react in time, or whether this interface could be grown. Other faces, endings or oxygen contents can give very different values."], "caution": "Some of these results are doubtful; see the notes after them.", "substrate": {"formula": "InSb", "space_group": "F-43m", "lattice_lengths_A": [6.528, 6.528, 6.528], "face": "(110)", "cells_in_the_ending": 1, "outer_planes_before_relaxing": "InSb, InSb at 2.3 Å", "on_the_relaxed_bare_face": "each element's outermost atom lies at a depth of 0.0 Å for Sb and 0.8 Å for In", "hse06_gap_eV": 0.09, "r2scan_rvv10_gap_without_spin_orbit_coupling_eV": 0.09, "spin_orbit_coupling_included": true, "bare_ionisation_energy_eV": 4.61, "bare_electron_affinity_eV": 4.52}, "film": {"formula": "HfSiO4", "space_group": "I4_1/amd", "lattice_lengths_A": [6.557, 6.557, 5.963], "face": "(101)", "cells_in_the_ending": 1, "outer_planes_before_relaxing": "Hf, O₃ at 0.4 Å, SiO at 1.1 Å, SiO at 2.2 Å", "on_the_relaxed_bare_face": "each element's outermost atom lies at a depth of 0.0 Å for O, 0.2 Å for Hf and 0.7 Å for Si", "note": "The lattice lengths are the unstrained crystal's, and the bare levels the strained film's.", "hse06_gap_eV": 7.29, "r2scan_rvv10_gap_without_spin_orbit_coupling_eV": 6.06, "spin_orbit_coupling_included": true, "bare_ionisation_energy_eV": 7.45, "bare_electron_affinity_eV": 0.16}, "fit": "2 cells of HfSiO₄(101) on 2 of InSb(110), with [010] along [001], in 60.3 Å² and 160 atoms; the film is strained by +4.2% and −0.4% in the plane and −1.6% along its normal", "values": {"valence_offset_eV": -3.37, "conduction_offset_eV": 3.84, "work_of_separation_J_per_m2": 0.47, "shortest_distance_across_A": 2.38, "interface_dipole_eV": -0.52, "alignment": "straddling (type I), with the lower conduction edge in InSb and the higher valence edge in InSb"}, "standard_errors": {}, "definitions": {"valence_offset_eV": "The film's valence edge less the substrate's.", "conduction_offset_eV": "The film's conduction edge less the substrate's.", "work_of_separation_J_per_m2": "The energy to part the interface into two relaxed slabs, with the film still strained.", "shortest_distance_across_A": "The shortest distance between an atom of the substrate and one of the film.", "interface_dipole_eV": "How far joining raises the film's levels against the substrate's, from where a common vacuum level puts them."}, "search": ["the learned potential PET-MAD, with D3's dispersion, relaxed 32 placings, and has a work of separation of 0.45 J/m² for this one", "InSb ends, before relaxing and in one cell of its face, in InSb, InSb at 2.3 Å", "HfSiO₄ ends, before relaxing and in one cell of its face, in Hf, O₃ at 0.4 Å, SiO at 1.1 Å, SiO at 2.2 Å"], "other_endings": [], "bonding": "shortest distance across 2.38 Å (O–In, the film's atom first); contacts within 1.17 times their covalent radii and 0.7 Å of both atoms' shortest: O–In 1.7 per nm² at 2.38 Å, Hf–Sb 1.7 per nm² at 3.08 Å, Hf–In 1.7 per nm² at 3.40 Å", "structure": {"cell_A": [[0.0, 6.528, 0.0], [-9.231, 0.0, 0.0], [0.0, 0.0, 57.6]], "symbols": "In Sb In Sb In Sb In Sb In Sb In Sb In Sb In Sb In Sb In Sb In Sb In Sb In Sb In Sb In Sb In Sb In Sb In Sb In Sb In Sb Hf O O O O Si Si O O O O Hf Hf O O O O Si Si O O O O Hf Hf O O O O Si Si O O O O Hf Hf O O O O Si Si O O O O Hf Hf O O O O Si Si O O O O Hf Hf O O O O Si Si O O O O Hf Hf O O O O Si Si O O O O Hf Hf O O O O Si Si O O O O Hf Hf O O O O Si Si O O O O Hf Hf O O O O Si Si O O O O Hf", "substrate_atoms": 40, "positions_from_the_learned_potential_A": [[-2.31, 3.73, 7.73], [-4.62, 5.1, 6.92], [-4.61, 6.47, 9.42], [-2.3, 1.58, 9.51], [-2.31, 3.26, 11.79], [-4.62, 4.9, 11.79], [-4.62, 0.0, 14.1], [-2.31, 1.63, 14.1], [-2.31, 3.26, 16.4], [-4.62, 4.9, 16.4], [-4.62, 0.0, 18.71], [-2.31, 1.63, 18.71], [-2.31, 3.26, 21.02], [-4.62, 4.9, 21.02], [-4.62, 0.0, 23.33], [-2.31, 1.63, 23.33], [-2.26, 3.27, 25.67], [-4.68, 4.74, 25.48], [-4.67, 0.35, 27.23], [-2.32, 1.7, 28.0], [-6.93, 3.73, 7.73], [-9.23, 5.1, 6.92], [-9.22, 6.47, 9.42], [-6.92, 1.58, 9.51], [-6.92, 3.26, 11.79], [0.0, 4.9, 11.79], [0.0, 0.0, 14.1], [-6.92, 1.63, 14.1], [-6.92, 3.26, 16.4], [0.0, 4.9, 16.4], [0.0, 0.0, 18.71], [-6.92, 1.63, 18.71], [-6.92, 3.26, 21.02], [0.0, 4.9, 21.02], [0.0, 0.0, 23.33], [-6.92, 1.63, 23.33], [-7.04, 3.17, 25.67], [-9.22, 4.96, 25.74], [-9.09, 0.35, 27.94], [-6.81, 1.93, 28.16], [-5.07, 4.26, 50.5], [-4.77, 2.3, 50.68], [-4.77, 6.23, 50.68], [-3.03, 4.26, 50.26], [-7.07, 4.26, 49.89], [-8.76, 4.26, 49.96], [-3.08, 4.26, 48.68], [-4.76, 4.27, 48.51], [-8.94, 4.26, 48.29], [-2.35, 3.05, 47.89], [-2.34, 5.47, 47.89], [-6.75, 4.26, 47.58], [-1.02, 4.26, 46.56], [-5.38, 5.47, 46.21], [-5.37, 3.05, 46.21], [-8.0, 4.26, 45.94], [-2.96, 4.28, 45.44], [-4.6, 4.26, 45.45], [-8.23, 4.26, 44.34], [-0.63, 4.25, 44.35], [-4.82, 4.26, 43.84], [-2.88, 6.32, 43.53], [-2.86, 2.21, 43.55], [-2.53, 4.26, 43.25], [-6.12, 4.26, 42.19], [-1.16, 5.47, 41.91], [-1.17, 3.05, 41.9], [-3.82, 4.26, 41.6], [-8.02, 4.28, 41.1], [-0.42, 4.26, 41.1], [-4.05, 4.26, 40.0], [-5.69, 4.25, 40.01], [-0.65, 4.26, 39.5], [-3.31, 3.06, 39.19], [-3.29, 5.48, 39.21], [-7.58, 4.26, 38.91], [-1.94, 4.26, 37.85], [-6.22, 5.47, 37.57], [-6.23, 3.05, 37.55], [-8.88, 4.26, 37.26], [-3.84, 4.28, 36.75], [-5.47, 4.26, 36.76], [-9.1, 4.26, 35.66], [-1.51, 4.25, 35.67], [-5.67, 4.26, 35.15], [-3.7, 6.32, 34.89], [-3.72, 2.21, 34.89], [-3.44, 4.26, 34.56], [-6.94, 4.29, 33.53], [-2.12, 5.45, 33.21], [-2.09, 3.03, 33.2], [-4.76, 4.34, 32.83], [-8.92, 4.29, 32.56], [-1.38, 4.25, 32.42], [-4.95, 4.34, 31.18], [-6.65, 4.32, 31.24], [-1.42, 4.26, 30.83], [-4.32, 3.03, 30.52], [-4.34, 5.61, 30.4], [-8.61, 4.19, 30.57], [-0.45, 1.0, 50.5], [-0.15, 5.56, 50.68], [-0.16, 2.97, 50.68], [-7.64, 1.0, 50.26], [-2.45, 1.0, 49.89], [-4.14, 1.0, 49.96], [-7.7, 1.0, 48.68], [-0.15, 1.0, 48.51], [-4.33, 0.99, 48.29], [-6.96, 6.32, 47.89], [-6.96, 2.21, 47.89], [-2.14, 1.0, 47.58], [-5.63, 1.0, 46.56], [-0.76, 2.21, 46.21], [-0.75, 6.31, 46.21], [-3.39, 1.0, 45.94], [-7.58, 1.02, 45.44], [-9.22, 1.0, 45.45], [-3.61, 1.0, 44.34], [-5.25, 0.98, 44.35], [-0.21, 0.99, 43.84], [-7.49, 3.06, 43.53], [-7.47, 5.48, 43.55], [-7.15, 1.0, 43.25], [-1.5, 1.0, 42.19], [-5.78, 2.2, 41.91], [-5.79, 6.31, 41.9], [-8.44, 1.0, 41.6], [-3.4, 1.02, 41.1], [-5.04, 1.0, 41.1], [-8.66, 1.0, 40.0], [-1.07, 0.98, 40.01], [-5.26, 0.99, 39.5], [-7.93, 6.32, 39.19], [-7.91, 2.21, 39.21], [-2.97, 1.0, 38.91], [-6.55, 1.0, 37.85], [-1.6, 2.2, 37.57], [-1.61, 6.31, 37.55], [-4.26, 1.0, 37.26], [-8.45, 1.02, 36.75], [-0.86, 1.0, 36.76], [-4.49, 1.0, 35.66], [-6.12, 0.98, 35.67], [-1.05, 1.0, 35.14], [-8.33, 3.06, 34.87], [-8.32, 5.47, 34.89], [-8.05, 1.0, 34.55], [-2.36, 0.98, 33.52], [-6.71, 2.23, 33.22], [-6.71, 6.34, 33.23], [-0.08, 0.88, 32.79], [-4.29, 1.01, 32.58], [-5.95, 1.02, 32.44], [-0.36, 0.94, 31.17], [-2.02, 0.95, 31.28], [-6.06, 1.02, 30.86], [-9.0, 6.24, 30.19], [-8.94, 2.24, 30.47], [-4.0, 1.07, 30.51]], "relaxed_positions_A": [[-2.31, 3.73, 7.73], [-4.62, 5.1, 6.92], [-4.61, 6.47, 9.42], [-2.3, 1.58, 9.51], [-2.31, 3.26, 11.79], [-4.62, 4.9, 11.79], [-4.62, 0.0, 14.1], [-2.31, 1.63, 14.1], [-2.31, 3.26, 16.4], [-4.62, 4.9, 16.4], [-4.62, 0.0, 18.71], [-2.31, 1.63, 18.71], [-2.31, 3.26, 21.02], [-4.62, 4.9, 21.02], [-4.62, 0.0, 23.33], [-2.31, 1.63, 23.33], [-2.28, 3.29, 25.65], [-4.7, 4.77, 25.52], [-4.67, 0.35, 27.28], [-2.34, 1.76, 28.02], [-6.93, 3.73, 7.73], [-9.23, 5.1, 6.92], [-9.22, 6.47, 9.42], [-6.92, 1.58, 9.51], [-6.92, 3.26, 11.79], [0.0, 4.9, 11.79], [0.0, 0.0, 14.1], [-6.92, 1.63, 14.1], [-6.92, 3.26, 16.4], [0.0, 4.9, 16.4], [0.0, 0.0, 18.71], [-6.92, 1.63, 18.71], [-6.92, 3.26, 21.02], [0.0, 4.9, 21.02], [0.0, 0.0, 23.33], [-6.92, 1.63, 23.33], [-7.04, 3.16, 25.66], [-9.21, 4.96, 25.76], [-9.1, 0.4, 27.92], [-6.81, 1.99, 28.18], [-5.06, 4.26, 50.51], [-4.77, 2.29, 50.69], [-4.77, 6.23, 50.69], [-3.02, 4.26, 50.27], [-7.07, 4.26, 49.9], [-8.76, 4.26, 49.97], [-3.08, 4.26, 48.69], [-4.76, 4.26, 48.52], [-8.94, 4.26, 48.3], [-2.35, 3.05, 47.9], [-2.34, 5.47, 47.9], [-6.75, 4.26, 47.59], [-1.01, 4.26, 46.57], [-5.37, 5.47, 46.22], [-5.36, 3.04, 46.22], [-8.0, 4.26, 45.95], [-2.96, 4.28, 45.45], [-4.6, 4.26, 45.46], [-8.22, 4.26, 44.35], [-0.63, 4.24, 44.36], [-4.82, 4.25, 43.85], [-2.87, 6.32, 43.54], [-2.85, 2.21, 43.56], [-2.53, 4.26, 43.26], [-6.11, 4.26, 42.2], [-1.16, 5.46, 41.92], [-1.17, 3.05, 41.91], [-3.82, 4.26, 41.61], [-8.01, 4.28, 41.11], [-0.42, 4.26, 41.11], [-4.04, 4.26, 40.01], [-5.68, 4.24, 40.02], [-0.64, 4.25, 39.51], [-3.31, 3.06, 39.2], [-3.29, 5.47, 39.22], [-7.58, 4.26, 38.92], [-1.94, 4.26, 37.86], [-6.21, 5.46, 37.58], [-6.22, 3.05, 37.56], [-8.87, 4.26, 37.27], [-3.83, 4.28, 36.76], [-5.47, 4.26, 36.77], [-9.1, 4.26, 35.67], [-1.5, 4.24, 35.68], [-5.67, 4.26, 35.16], [-3.7, 6.32, 34.91], [-3.72, 2.21, 34.9], [-3.44, 4.26, 34.56], [-6.94, 4.29, 33.54], [-2.1, 5.45, 33.24], [-2.08, 3.03, 33.22], [-4.74, 4.34, 32.84], [-8.91, 4.28, 32.57], [-1.36, 4.25, 32.43], [-4.96, 4.34, 31.18], [-6.65, 4.32, 31.26], [-1.41, 4.27, 30.85], [-4.34, 3.02, 30.53], [-4.34, 5.61, 30.38], [-8.61, 4.19, 30.56], [-0.45, 1.0, 50.51], [-0.15, 5.56, 50.69], [-0.15, 2.97, 50.69], [-7.64, 1.0, 50.27], [-2.45, 1.0, 49.9], [-4.14, 1.0, 49.97], [-7.69, 1.0, 48.69], [-0.14, 1.0, 48.52], [-4.32, 0.99, 48.3], [-6.96, 6.31, 47.9], [-6.95, 2.21, 47.9], [-2.13, 1.0, 47.59], [-5.63, 0.99, 46.57], [-0.76, 2.2, 46.22], [-0.75, 6.31, 46.22], [-3.38, 1.0, 45.95], [-7.57, 1.02, 45.45], [-9.21, 1.0, 45.46], [-3.61, 1.0, 44.35], [-5.25, 0.98, 44.36], [-0.21, 0.99, 43.85], [-7.49, 3.06, 43.54], [-7.47, 5.47, 43.56], [-7.14, 1.0, 43.26], [-1.5, 1.0, 42.2], [-5.77, 2.2, 41.92], [-5.79, 6.31, 41.91], [-8.44, 1.0, 41.61], [-3.4, 1.02, 41.11], [-5.03, 1.0, 41.11], [-8.66, 1.0, 40.01], [-1.07, 0.98, 40.02], [-5.26, 0.99, 39.51], [-7.93, 6.32, 39.2], [-7.91, 2.21, 39.22], [-2.97, 1.0, 38.92], [-6.55, 1.0, 37.86], [-1.6, 2.2, 37.58], [-1.61, 6.31, 37.56], [-4.26, 1.0, 37.27], [-8.45, 1.02, 36.76], [-0.86, 1.0, 36.77], [-4.48, 1.0, 35.67], [-6.12, 0.98, 35.68], [-1.05, 1.0, 35.16], [-8.33, 3.06, 34.88], [-8.32, 5.47, 34.9], [-8.04, 1.0, 34.56], [-2.35, 0.98, 33.54], [-6.7, 2.23, 33.24], [-6.7, 6.34, 33.25], [-0.06, 0.88, 32.8], [-4.29, 1.01, 32.6], [-5.95, 1.02, 32.46], [-0.35, 0.93, 31.18], [-2.02, 0.94, 31.31], [-6.05, 1.01, 30.88], [-9.0, 6.24, 30.2], [-8.95, 2.24, 30.49], [-3.99, 1.07, 30.53]], "largest_force_eV_per_A": 0.063}, "notes_on_the_results": {"warnings": ["r²SCAN inverts InSb's bands, at least with spin–orbit coupling, so its shifts are those of its p and s levels at Γ, which were told apart once beforehand. Its edges are less sure for that."]}, "run_times": ["structure search with the learned potential PET-MAD and D3 (160 atoms): 377 s on 16 vCPUs (AMD EPYC).", "r²SCAN+rVV10 potentials and edges of a bulk crystal in our DFT code, 2 runs (2 to 12 atoms): 5 to 7 s each on 16 vCPUs (AMD EPYC).", "HSE06 band edges of a bulk crystal in our DFT code, 2 runs (2 to 12 atoms): 6 to 29 s each on 16 vCPUs (AMD EPYC, Intel Xeon).", "r²SCAN+rVV10 relaxation of a slab in our DFT code, 3 runs (40 to 160 atoms): 36 to 515 s each on 16 vCPUs (AMD EPYC, Intel Xeon).", "r²SCAN+rVV10 single point of a slab in our DFT code, 3 runs (40 to 160 atoms): 53 to 210 s each on 16 vCPUs (AMD EPYC, Intel Xeon)."]}